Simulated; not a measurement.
{"series": "The (111) films of Ag (fcc), with N on the upper face", "what_changes": "the thickness", "about": "These values are gathered from the members' own records, and the series may have further members that aren't given here. A pair of members is compared in the methods that have both. The methods disagree on it if two put it in opposite orders, each by more than any stated margin, and it's otherwise too close to tell if one is within that margin. Signs are counted likewise. A percentage is null where the mean size is within the margin. Agreement between methods doesn't show that they're right.", "quantities": [{"quantity": "the ballistic conductance per area along [10-1], in 1/(fΩ m²)", "methods_and_checks": ["Plane-wave DFT in VASP, for perfect, free-standing cuts through the crystal, relaxed in r²SCAN, and scaled to each other method's lattice. The cover has one atom in every 2 repeats of the bare film, or 6.9 per nm². It's perfectly ordered, so it changes the bands but scatters nothing. Its atoms lie 2.9 Å apart, in rows that are 5.0 Å apart and run at 60° to [10-1] and 30° to [1-21]. Sizes are nominal. The ballistic conductance counts the open channels at 300 K, and isn't a resistivity. It hasn't been checked against measurements."], "members": [{"member": "0.71 nm, of Ag6N", "note": "It has moments in r²SCAN, unlike the bulk in these runs. r²SCAN tends to overestimate a metal's moments, so they may be too large or spurious. In r²SCAN the cover is unstable to its molecules at this coverage.", "r²SCAN": 0.414, "PBEsol": 0.49, "RPBE": 0.357}, {"member": "1.19 nm, of Ag10N", "note": "It has moments in r²SCAN, unlike the bulk in these runs. r²SCAN tends to overestimate a metal's moments, so they may be too large or spurious. The methods differ by over half on the largest moment, which is part of their spread. In r²SCAN the cover is unstable to its molecules at this coverage.", "r²SCAN": 0.538, "PBEsol": 0.559, "RPBE": 0.485}], "agreement": {"margin": 0.03, "all methods": {"on_each_member's_sign": {"agree": 2, "disagree": 0}, "on_each_pair's_order": {"agree": 1, "disagree": 0}}, "PBEsol against r²SCAN": {"on_each_member's_sign": {"agree": 2, "disagree": 0}, "on_each_pair's_order": {"agree": 1, "disagree": 0}, "mean_difference": 0.0485, "mean_absolute_difference_as_percent_of_the_mean_size": 10.2, "mean_absolute_difference_in_changes_between_members_as_percent_of_their_mean_size": 44.4}, "RPBE against r²SCAN": {"on_each_member's_sign": {"agree": 2, "disagree": 0}, "on_each_pair's_order": {"agree": 1, "disagree": 0}, "mean_difference": -0.055, "mean_absolute_difference_as_percent_of_the_mean_size": 11.6, "mean_absolute_difference_in_changes_between_members_as_percent_of_their_mean_size": 3.2}}}, {"quantity": "the ballistic conductance per area along [1-21], in 1/(fΩ m²)", "methods_and_checks": ["Plane-wave DFT in VASP, for perfect, free-standing cuts through the crystal, relaxed in r²SCAN, and scaled to each other method's lattice. The cover has one atom in every 2 repeats of the bare film, or 6.9 per nm². It's perfectly ordered, so it changes the bands but scatters nothing. Its atoms lie 2.9 Å apart, in rows that are 5.0 Å apart and run at 60° to [10-1] and 30° to [1-21]. Sizes are nominal. The ballistic conductance counts the open channels at 300 K, and isn't a resistivity. It hasn't been checked against measurements."], "members": [{"member": "0.71 nm, of Ag6N", "note": "It has moments in r²SCAN, unlike the bulk in these runs. r²SCAN tends to overestimate a metal's moments, so they may be too large or spurious. In r²SCAN the cover is unstable to its molecules at this coverage.", "r²SCAN": 0.443, "PBEsol": 0.546, "RPBE": 0.376}, {"member": "1.19 nm, of Ag10N", "note": "It has moments in r²SCAN, unlike the bulk in these runs. r²SCAN tends to overestimate a metal's moments, so they may be too large or spurious. The methods differ by over half on the largest moment, which is part of their spread. In r²SCAN the cover is unstable to its molecules at this coverage.", "r²SCAN": 0.609, "PBEsol": 0.627, "RPBE": 0.547}], "agreement": {"margin": 0.03, "all methods": {"on_each_member's_sign": {"agree": 2, "disagree": 0}, "on_each_pair's_order": {"agree": 1, "disagree": 0}}, "PBEsol against r²SCAN": {"on_each_member's_sign": {"agree": 2, "disagree": 0}, "on_each_pair's_order": {"agree": 1, "disagree": 0}, "mean_difference": 0.0605, "mean_absolute_difference_as_percent_of_the_mean_size": 11.5, "mean_absolute_difference_in_changes_between_members_as_percent_of_their_mean_size": 51.2}, "RPBE against r²SCAN": {"on_each_member's_sign": {"agree": 2, "disagree": 0}, "on_each_pair's_order": {"agree": 1, "disagree": 0}, "mean_difference": -0.0645, "mean_absolute_difference_as_percent_of_the_mean_size": 12.3, "mean_absolute_difference_in_changes_between_members_as_percent_of_their_mean_size": 3.0}}}, {"quantity": "the adsorption energy over half a molecule, in eV", "methods_and_checks": ["Plane-wave DFT in VASP, for perfect, free-standing cuts through the crystal, relaxed in r²SCAN, and scaled to each other method's lattice. The cover has one atom in every 2 repeats of the bare film, or 6.9 per nm². It's perfectly ordered, so it changes the bands but scatters nothing. Its atoms lie 2.9 Å apart, in rows that are 5.0 Å apart and run at 60° to [10-1] and 30° to [1-21]. Sizes are nominal. The ballistic conductance counts the open channels at 300 K, and isn't a resistivity. It hasn't been checked against measurements."], "members": [{"member": "0.71 nm, of Ag6N", "note": "It has moments in r²SCAN, unlike the bulk in these runs. r²SCAN tends to overestimate a metal's moments, so they may be too large or spurious. In r²SCAN the cover is unstable to its molecules at this coverage.", "r²SCAN": 3.23, "PBEsol": 2.96, "RPBE": 3.42}, {"member": "1.19 nm, of Ag10N", "note": "It has moments in r²SCAN, unlike the bulk in these runs. r²SCAN tends to overestimate a metal's moments, so they may be too large or spurious. The methods differ by over half on the largest moment, which is part of their spread. In r²SCAN the cover is unstable to its molecules at this coverage.", "r²SCAN": 3.24, "PBEsol": 2.98, "RPBE": 3.44}], "agreement": {"margin": 0.03, "all methods": {"on_each_member's_sign": {"agree": 2, "disagree": 0}, "on_each_pair's_order": {"agree": 0, "disagree": 0, "too_close_to_tell": 1}}, "PBEsol against r²SCAN": {"on_each_member's_sign": {"agree": 2, "disagree": 0}, "on_each_pair's_order": {"agree": 0, "disagree": 0, "too_close_to_tell": 1}, "mean_difference": -0.265, "mean_absolute_difference_as_percent_of_the_mean_size": 8.2, "mean_absolute_difference_in_changes_between_members_as_percent_of_their_mean_size": null}, "RPBE against r²SCAN": {"on_each_member's_sign": {"agree": 2, "disagree": 0}, "on_each_pair's_order": {"agree": 0, "disagree": 0, "too_close_to_tell": 1}, "mean_difference": 0.195, "mean_absolute_difference_as_percent_of_the_mean_size": 6.0, "mean_absolute_difference_in_changes_between_members_as_percent_of_their_mean_size": null}}}]}